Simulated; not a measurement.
{"formula": "Sr5Pd2Ga", "space_group": "I4/mcm", "property": "orbital make-up of the electronic states", "method": {"name": "r²SCAN, with Löwdin's projections of the states", "program": "our DFT code", "known_error": "In our tests on 61 crystals, our DFT code and VASP agreed within 0.05 eV on a centre and 1 point on a share nine times in ten, but another choice of orbitals often changes a share by 10 to 60% of itself, and typically moves a centre by 0.1 eV, or by 0.3 for an early metal's d and 0.7 for a metal's p."}, "notes": ["Our DFT code projects the states on free atoms' orbitals, made orthogonal by Löwdin's method, and our own script averages over energy, so counts and shares are approximate.", "A shell's centre is the mean energy of the middle 80% of its filled states, over all its element's atoms, and its marks are the means around their 10% and 90% points. Its count includes its share of the bonds, so a formally empty shell has one too.", "Energies are from the Fermi level, and states are counted down to −12 eV, or −17 for Ga 4s and Ga 4p. A shell may have gaps between its marks, so its centre is a mean and needn't be a level. Weight in a distant band can pull a mark far out, and the centre too.", "Densities of states are of both spins, and are converged to about 5%, except beside narrow peaks and in dips. Those at the Fermi level are averaged over about 0.1 eV, so beside a steep edge they take in its tail.", "The rest of the states lies in shells that aren't named, such as most elements' outer s, or in no orbital, as between the atoms. Most metals' empty p shells aren't projected on, so their neighbours' counts and shares take in part of that weight.", "The empty d shell of Sr is projected on for the shares, and not for the counts.", "The d shell of Sr is wide enough to take in part of the neighbours' states, so its weight at the Fermi level can be too high."], "values": {"filled_shells": {"Pd 4d": {"electrons_per_atom": 9.7, "centre_eV": -2.76, "lower_mark_eV": -3.3, "upper_mark_eV": -2.1}, "Ga 4s": {"electrons_per_atom": 1.7, "centre_eV": -5.54, "lower_mark_eV": -5.8, "upper_mark_eV": -3.5}, "Ga 4p": {"electrons_per_atom": 3.4, "centre_eV": -0.81, "lower_mark_eV": -1.9, "upper_mark_eV": -0.3}}, "states_at_the_fermi_level_per_eV_per_atom": 0.33, "mean_states_per_eV_per_atom_in_ranges_from_the_fermi_level": {"−1.5 to 0 eV": 0.55, "−0.3 to 0 eV": 0.51, "0 to 0.3 eV": 0.41, "0 to 1.5 eV": 0.8}, "shares_at_the_fermi_level_percent": {"Sr 4d": 53, "Ga 4p": 15, "Pd 4d": 3, "Ga 4s": 1, "the rest": 27}, "states_at_the_fermi_level_per_eV_per_atom_of_its_element": {"Sr 4d": 0.28, "Pd 4d": 0.046, "Ga 4s": 0.034, "Ga 4p": 0.4}}, "structure": {"cell": {"a": 8.258, "c": 15.275}, "sites": [["Sr", "4c", 0, 0, 0], ["Sr", "16l", 0.1721, 0.6721, 0.1389], ["Pd", "8h", 0.3809, 0.8809, 0], ["Ga", "4a", 0, 0, 0.25]], "relaxed_in": "r²SCAN", "starting_structure": "a guess, made by putting other elements into another crystal's structure, and relaxing or resizing it with learned potentials"}, "ground_state": {"method": "r²SCAN", "program": "our DFT code", "energy_above_hull_meV_per_atom": 0, "magnetic_order": "none"}, "notes_on_the_results": {"notes": ["Within 1.5 eV of the Fermi level the density of states, per eV and atom and averaged over about 0.1 eV, is highest (1.23) at +1.25 eV. Within 1.5 eV of the Fermi level it is lowest (0.29) at +0.05 eV."]}, "run_times": {"this_property": ["Our DFT code, r²SCAN single point with density of states, 2 runs (16 atoms, 5×5×5 k-mesh, 9×9×9 k-mesh for the density of states): 39 to 44 s each on 16 vCPUs (AMD EPYC).", "Of these, the runs added for the analysis of the shells (methods run: r²SCAN) used 10 vCPU-minutes.", "Of these, the runs added for the analysis of the Fermi level (methods run: r²SCAN) used 12 vCPU-minutes.", "A calculation may also rest on runs that weren't added for it."]}}